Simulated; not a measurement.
{"material": "amorphous As₃₆Ge₁₂Te₅₂", "family": "chalcogenide glasses", "design": {"Ge": 12, "As": 36, "Sb": 0, "Si": 0, "Ga": 0, "chalcogens": {"Te": 100}}, "nominal_atomic_percent": {"As": 36, "Ge": 12, "Te": 52.0}, "method": "One small cell of this glass, which a learned potential quenched from the melt. r²SCAN-D3 in the DFT code relaxed the atoms without spin, in a cell whose volume the potential had set, and HSE06 was run on the result. A gap lies between a cell's highest filled and lowest empty levels at Γ. The gap without tail states leaves about four orbitals per hundred atoms out of each band. The formation energy is from the elements' crystals, with no correction. The quench is many orders of magnitude faster than any real melt's, and the glass has no hydrogen or pores, so a deposited film may be denser or lighter. This composition may crystallise or unmix when it is really melted. In tests r²SCAN-D3 lowered the potential's resting cells by 20 to 75 meV/atom, so the potential's structures are approximate.", "check_against_measurements": "None of these values has been checked against measurements.", "atoms_in_the_cell": {"As": 30, "Ge": 10, "Te": 43}, "shows_crystalline_order": false, "formation_energy_ev_per_atom": 0.102, "r2scan_gap_ev": 0.571, "r2scan_gap_without_tail_states_ev": 1.059, "hse06_gap_ev": 0.77, "hse06_gap_without_tail_states_ev": 1.396, "relaxation": {"converged": true, "steps": 16, "energy_change_ev": -2.875, "largest_force_left_ev_per_angstrom": 0.057}, "structure_from_the_learned_potential": {"cubic_cell_side_angstrom": 13.933, "positions_angstrom": {"As": [[13.692, 0.421, 0.09], [2.247, 11.71, 5.795], [1.682, 9.658, 9.075], [6.332, 4.958, 8.431], [12.264, 7.541, 4.778], [5.879, 7.291, 7.675], [11.494, 3.44, 8.948], [11.329, 10.269, 10.372], [6.195, 6.235, 12.423], [6.013, 10.605, 6.194], [3.61, 13.769, 6.245], [1.955, 0.921, 1.197], [0.706, 9.684, 11.352], [12.779, 8.26, 10.544], [6.016, 13.895, 9.541], [4.892, 10.699, 8.409], [9.908, 6.551, 7.877], [9.311, 2.177, 9.213], [12.165, 1.434, 1.858], [9.616, 6.679, 10.342], [12.815, 1.449, 9.643], [1.281, 9.066, 2.532], [3.764, 4.702, 10.574], [13.306, 11.723, 10.86], [0.417, 11.752, 8.601], [8.978, 0.066, 3.666], [3.901, 12.994, 8.583], [13.745, 8.218, 8.247], [8.358, 9.46, 12.372], [8.215, 8.341, 7.438]], "Ge": [[2.179, 1.791, 11.433], [3.728, 9.416, 12.961], [10.498, 5.105, 2.765], [7.561, 5.326, 10.556], [5.821, 12.962, 5.592], [2.545, 7.228, 13.49], [1.37, 12.468, 3.606], [3.648, 4.676, 5.122], [9.237, 12.367, 7.748], [4.988, 1.897, 2.927]], "Te": [[2.588, 4.221, 2.731], [10.559, 13.813, 9.89], [11.924, 4.884, 4.947], [1.739, 5.011, 6.838], [11.18, 7.63, 2.32], [8.484, 4.495, 7.02], [2.377, 2.923, 9.018], [0.084, 1.215, 7.274], [13.853, 2.581, 12.531], [3.943, 10.083, 4.687], [5.247, 6.773, 5.14], [7.882, 5.022, 3.028], [1.622, 5.973, 11.358], [7.863, 13.782, 13.002], [8.336, 7.172, 13.705], [4.071, 6.328, 1.584], [13.334, 10.865, 2.994], [4.08, 3.083, 12.635], [6.085, 13.241, 3.002], [2.871, 12.397, 1.475], [10.212, 13.664, 1.308], [7.648, 0.439, 6.801], [10.822, 10.165, 12.958], [7.215, 11.484, 9.535], [5.081, 13.449, 12.08], [11.456, 4.93, 11.088], [10.732, 1.81, 4.909], [8.721, 7.854, 4.881], [0.191, 7.589, 0.641], [7.244, 11.18, 0.152], [7.107, 2.884, 1.509], [11.215, 3.639, 0.745], [5.321, 9.077, 1.164], [0.964, 7.417, 4.622], [7.868, 10.012, 3.36], [9.843, 11.64, 4.628], [12.008, 13.516, 5.967], [8.166, 2.939, 11.462], [12.569, 10.361, 7.237], [5.331, 2.727, 5.499], [2.231, 13.108, 11.527], [5.318, 8.302, 11.088], [1.08, 1.148, 3.704]]}}, "structure_relaxed_by_dft": {"cubic_cell_side_angstrom": 13.933, "positions_angstrom": {"As": [[13.447, 0.521, 13.704], [2.025, 11.847, 5.763], [1.379, 9.534, 8.702], [6.334, 4.894, 8.427], [12.504, 7.181, 5.112], [5.821, 7.19, 7.607], [11.714, 3.6, 8.87], [11.433, 10.183, 10.902], [6.508, 6.146, 12.558], [6.05, 10.776, 6.017], [3.404, 13.733, 6.593], [1.858, 0.592, 0.636], [1.029, 9.798, 11.178], [13.011, 8.251, 11.033], [5.642, 13.788, 9.711], [5.149, 10.534, 8.258], [9.873, 6.683, 7.913], [9.512, 2.384, 8.715], [12.309, 1.059, 2.004], [9.647, 6.689, 10.346], [12.728, 1.496, 9.689], [1.119, 9.303, 2.435], [3.708, 4.996, 10.268], [13.331, 11.73, 10.862], [13.69, 11.431, 8.378], [8.435, 0.486, 3.335], [3.7, 12.513, 8.714], [13.418, 7.885, 8.564], [8.626, 9.446, 12.613], [8.064, 8.35, 7.521]], "Ge": [[2.117, 2.146, 11.32], [4.229, 9.567, 13.027], [10.8, 4.784, 3.082], [7.634, 5.24, 10.532], [5.623, 13.165, 5.698], [2.463, 7.687, 13.099], [1.218, 12.586, 3.501], [3.689, 5.018, 4.927], [9.067, 12.461, 7.723], [4.895, 2.114, 2.538]], "Te": [[2.265, 5.064, 2.706], [10.603, 13.793, 9.791], [12.373, 4.457, 5.114], [2.007, 5.485, 6.848], [11.443, 7.313, 2.714], [8.555, 4.518, 7.104], [2.286, 3.173, 8.841], [0.114, 1.198, 7.427], [0.204, 2.981, 12.954], [3.788, 10.036, 4.996], [5.602, 6.863, 4.988], [8.162, 4.746, 3.279], [1.494, 6.129, 11.208], [8.187, 13.322, 12.915], [8.614, 7.179, 13.875], [4.208, 5.727, 0.817], [13.082, 10.974, 2.965], [4.327, 3.319, 12.205], [5.748, 13.421, 3.073], [2.6, 12.06, 1.328], [9.851, 13.214, 1.442], [7.458, 0.601, 6.967], [11.004, 10.176, 13.501], [7.149, 11.593, 9.73], [4.893, 13.55, 12.319], [11.492, 4.961, 11.095], [10.659, 1.637, 5.052], [9.046, 8.072, 5.041], [0.287, 7.613, 0.59], [7.074, 11.05, 0.16], [7.552, 2.661, 1.572], [11.448, 3.324, 1.029], [5.047, 8.408, 1.425], [1.063, 7.938, 4.797], [8.096, 9.922, 3.186], [9.581, 11.995, 4.38], [12.254, 13.514, 5.959], [8.226, 2.739, 10.956], [11.845, 9.745, 7.529], [5.069, 2.834, 5.122], [2.173, 13.463, 11.767], [5.74, 8.186, 11.184], [1.032, 1.291, 3.221]]}}, "run_times": ["a learned potential's quench at 0.5 K/ps in LAMMPS, 4 melts to a run, 4 runs (400 atoms): 4,924 to 5,473 s each on 4 vCPUs (AMD EPYC, Intel Xeon).", "a learned potential's quench of 6 small cells in LAMMPS (83 atoms): 211 s on 4 vCPUs (AMD EPYC).", "r²SCAN-D3 relaxation, 6 runs (77 to 83 atoms): 153 to 334 s each on 16 vCPUs (AMD EPYC, Intel Xeon).", "r²SCAN-D3 single point, 6 runs (77 to 83 atoms): 8 to 27 s each on 16 vCPUs (AMD EPYC, Intel Xeon).", "HSE06 single point, 6 runs (77 to 83 atoms): 36 to 76 s each on 16 vCPUs (AMD EPYC, Intel Xeon)."]}